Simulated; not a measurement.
{"formula": "Fr4RbHg3F12", "space_group": "Im-3m", "property": "plasma frequency and Fermi velocity", "method": {"name": "r²SCAN", "program": "The DFT code and BoltzTraP2 26.3.1", "known_error": "In our tests on 28 metals, its plasma frequencies missed the measured ones by 13% in the median and were mostly too high, most of all in the magnets Fe and FeSn, at 1.7 and 2.6 times the measured."}, "notes": ["BoltzTraP2 interpolated the bands from 364 irreducible k-points. The sums over the Fermi surface are at 300 K, without spin–orbit coupling. The plasma frequency is Drude's, unscreened. All electrons are taken to have one mean free path λ, which isn't calculated. Correlations that make electrons heavier are left out.", "These are the figures of the magnetic order that is given, and can change much with that order.", "The remaining notes are on the crystal's structure and ground state.", "Nearly all the compounds of Fr from which the hull is built are copies of like elements' compounds, so a missing competing phase is likelier than usual.", "Without a U, r²SCAN can turn an insulating oxide or halide with moments into a metal.", "r²SCAN can give a metal moments that are too large, or that the real one lacks, and can choose the wrong order."], "caution": "The crystal's structure or ground state is in some doubt; see the notes after the results.", "values": {"plasma_frequency_eV": 0.89, "rms_fermi_velocity_1e5_m_per_s": 1.54, "resistivity_times_mean_free_path_1e-16_ohm_m2": 108, "spin_polarisation_of_current_percent": -100}, "structure": {"cell": {"a": 9.431}, "sites": [["Fr", "8c", 0.25, 0.25, 0.25], ["Rb", "2a", 0, 0, 0], ["Hg", "6b", 0, 0.5, 0.5], ["F", "12d", 0.25, 0, 0.5], ["F", "12e", 0.2774, 0, 0]], "relaxed_in": "r²SCAN", "starting_structure": "a guess, made by putting other elements into another crystal's structure, with its cell estimated from like compounds, by learned potentials and a fit to DFT's volumes"}, "ground_state": {"method": "r²SCAN", "program": "dft", "energy_above_hull_meV_per_atom": 0, "magnetic_order": "ferromagnetic", "kind_of_order_is_decided_in_this_method": false}, "notes_on_the_results": {"notes": ["The mean plasma frequency is 0.02 eV for the majority spin and 0.89 eV for the minority spin, which add in squares. In these sums the two spins have 0.00 and 0.26 states per eV and atom. With one relaxation time, the current's spin polarisation is 100%, in favour of the minority spin.", "The remaining notes are on the crystal's structure and ground state.", "The ground state's Fermi level lies about 0.2 eV below a gap of about 2.7 eV, with 1 hole between them for every 20 atoms. A functional without exact exchange, or a high symmetry, can spread out a carrier that the real crystal traps."]}, "run_times": {"this_property": ["r²SCAN single point with band energies, 9 runs (20 atoms, 6×6×6 k-mesh, spin-polarised): from 48 s (bands at 29 k-points) to 4.3 min (bands at 364 k-points) on 16 vCPUs (Intel Xeon), summing to 22 min.", "BoltzTraP2, band interpolation and Boltzmann transport, 5 runs (20 atoms, 6 bands): from 2 s (70 irreducible k-points) to 5 s (364 irreducible k-points) on 4 vCPUs, summing to 17 s.", "Together these used 5.9 vCPU-hours."]}}